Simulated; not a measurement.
{"property": "how strain changes a point defect's energies", "host": "monoclinic HfO2", "formula": "HfO2", "defect": "La on a site of Hf paired with an interstitial F", "symbol": "La_Hf–F_i", "method": "Plane-wave PAW DFT, in a supercell of 144 sites with one k-point away from Γ, Gaussian smearing of 0.01 eV and no symmetry, at 0 K and without vibrations, dispersion or spin–orbit coupling. Each charge starts from its own lowest site, structure and spin, which a search of many sites, rebonded shapes and random moves had found in r²SCAN and HSE06, without strain and with an older build. HSE06 relaxed the atoms to 0.005 eV/Å without strain, and to 0.01 at each strain of the series. DD-r²SCAN and r²SCAN each moved the atoms again, without strain. Each method has its own lattice and elastic constants, and its cutoff's middle is 510 eV in HSE06, 570 eV in DD-r²SCAN and 570 eV in r²SCAN. DD-r²SCAN is a dielectric-dependent global hybrid on r²SCAN, whose 22.0% of exact exchange is the inverse of r²SCAN's optical permittivity. Each relaxed cell was searched for lower electronic states. A strained one starts from the unstrained structure and magnetic order, so another form may come lower under strain. Dipoles come from the stress less the perfect supercell's, averaged over the defect's own symmetry. Charged formation energies have Kumagai and Oba's correction, with r²SCAN's static permittivity and its slope in the strain. Their dipoles take the band edge's own slope, in place of the program's estimated offset.", "known_error": "Against measurements, and as a share of their mean size, HSE06 missed the volumes of 12 dopants in Si, Ge, GaAs and diamond by 20% on average, the pressure shifts of 16 levels in Si, Ge, GaAs and InP by 19%, and the traceless dipoles of 6 defects in Si and diamond by 26%, with every clear sign right. Most of those levels' shifts are largely the band's own. No other host was checked, and so no oxide or nitride.", "definitions": "Strain and stress are positive in tension. The conventional cell's a lies along x and its b in the plane of x and y, and tensors are listed as xx, yy, zz, yz, xz and xy. The elastic dipole is minus the formation energy's slope in the strain, with the atoms' chemical potentials fixed. The relaxation volume is that energy's slope in the pressure, where 1 Å³ is 6.24 meV/GPa. It's the crystal's change of volume at a fixed number of sites. An atom's listed neighbours are only its nearest, and may leave out bonds that are over about a tenth longer. A charged defect's values depend on where its electrons go, and have the Fermi level tied to the valence band's top unless they name the conduction band. Where a strain splits either edge, dipoles and slopes take its mean, while the series takes the highest valence state and the lowest conduction one. Under biaxial strain the crystal is a film on the named plane with a free face, and under uniaxial stress a bar along the named direction with free sides, both by linear elasticity. The values hold only for the printed form and its copies under the host's symmetry. Any form on an unlike site or along an unlike bond wasn't strained, though it can lie close in energy and have slopes of the other sign.", "notes": ["By the search it can also take the charge 0 and +1, at which it wasn't strained."], "host_crystal": {"space_group": "P2_1/c", "a_b_c_Å": {"HSE06": [5.127, 5.174, 5.302], "DD-r²SCAN": [5.102, 5.164, 5.274], "r²SCAN": [5.113, 5.182, 5.295]}, "β_in_HSE06_degrees": 99.6, "volume_per_atom_Å3": {"HSE06": 11.56, "DD-r²SCAN": 11.42, "r²SCAN": 11.53}, "bulk_modulus_GPa": {"HSE06": 209, "DD-r²SCAN": 202, "r²SCAN": 195}, "elastic_constants_in_HSE06_GPa": {"C11": 358, "C12": 180, "C13": 107, "C15": 45, "C22": 421, "C23": 174, "C25": -9, "C33": 305, "C35": 2, "C44": 97, "C46": -11, "C55": 101, "C66": 141}, "band_gap_eV": {"HSE06": 5.72, "DD-r²SCAN": 6.59, "r²SCAN": 4.59}, "gap_under_pressure_meV_per_GPa": {"HSE06": 0.4, "DD-r²SCAN": 7.8, "r²SCAN": 5.4}, "dipole_to_add_per_unit_charge_for_the_conduction_band_in_HSE06_eV": [0.9, 1.7, -2.1, 0.0, -2.7, 0.0]}, "states": [{"charge": -2, "net_spin_μB": 0, "structure_in_HSE06": {"point_group_within_0.1_Å": "1", "in_words": "One La has 7 O at 2.27 to 2.49 Å and 1 F at 2.48 Å, and lies 0.20 Å from a site of Hf, which in the perfect crystal has 7 neighbours at a mean 2.15 Å. One F lies between the sites, with 2 Hf at 2.21 to 2.24 Å, 4 O at 2.35 to 2.42 Å and 1 La at 2.48 Å. One O has 2 Hf at 2.00 to 2.08 Å, 1 La at 2.34 Å and 1 F at 2.37 Å, and lies 0.86 Å from a site of O, which in the perfect crystal has 3 neighbours at a mean 2.08 Å. The host's other largest moves are O by 0.34 Å and O by 0.34 Å.", "nearest_atoms_Å": ["La 1.25 0.63 0.00", "O -0.17 -1.00 -0.90", "F -1.05 0.33 0.86", "Hf -1.46 -1.82 0.39", "Hf -1.06 0.23 -2.33", "Hf -1.89 0.31 2.91", "O 0.28 2.57 0.67", "O -2.68 1.86 1.60", "O 2.16 -0.89 1.51", "O 0.55 1.45 -2.08", "O -0.82 -1.40 2.44", "O 0.24 -1.04 -3.26", "O -3.16 -0.76 1.37", "O 2.66 -0.92 -1.33", "O 3.05 1.92 -1.12", "O 2.60 1.85 1.70"]}, "Bader_charges_and_volumes_in_HSE06": "La +2.19 e and 15.8 Å³; F -0.82 e and 9.7 Å³; O -1.34 e and 11.7 Å³; the perfect host's Hf +2.77 e and 9.8 Å³; the perfect host's O -1.39 e and 12.5 Å³", "elastic_dipole_eV": {"HSE06": [25.0, 21.9, 20.0, -0.2, 3.1, -4.1], "DD-r²SCAN": [27.1, 22.2, 23.9, -0.2, 3.2, -4.0], "r²SCAN": [26.1, 21.8, 22.9, -0.2, 3.1, -3.9]}, "relaxation_volume_Å3": {"HSE06": 16.7, "DD-r²SCAN": 19.3, "r²SCAN": 19.2}, "relaxation_volume_with_the_Fermi_level_at_the_conduction_band_Å3": {"HSE06": 16.5, "DD-r²SCAN": 16.8, "r²SCAN": 17.5}, "slopes_of_the_formation_energy": {"meV_per_%_of_biaxial_strain": {"(0 0 1)": {"HSE06": -274, "DD-r²SCAN": -255, "r²SCAN": -251}}, "meV_per_%_of_strain_under_uniaxial_stress": {"[1 0 0]": {"HSE06": -125, "DD-r²SCAN": -149, "r²SCAN": -139}}}}], "agreement_of_the_methods": "Each of the defect's volumes and slopes has 3 methods. Of the 4 that aren't close to zero, they agree on every sign, and their range is a median 11% of the largest size.", "series_in_HSE06": {"hydrostatic_pressure": {"volume_change_%": [-1.5, 0.0, 1.5], "pressure_GPa": [3.05, 0.0, -3.16], "band_gap_eV": [5.732, 5.718, 5.723], "charge_-2": {"change_in_formation_energy_meV": [350, 0, -307], "mean_distance_from_La_to_its_7_nearest_O_Å": [2.38, 2.39, 2.4], "mean_distance_from_F_to_its_2_nearest_Hf_Å": [2.218, 2.226, 2.232]}}, "biaxial_strain_on_(0 0 1)": {"strain_%": [-2.0, -1.0, 0.0, 1.0, 2.0], "stress_GPa": [-8.91, -4.41, 0.0, 4.24, 8.28], "volume_change_per_unit_strain": 1.08, "band_gap_eV": [5.882, 5.782, 5.718, 5.67, 5.63], "rise_of_the_valence_top_beyond_its_mean_slope_meV": [-37, -8, 0, -7, -28], "charge_-2": {"change_in_formation_energy_meV": [610, 286, 0, -260, -501], "mean_distance_from_La_to_its_7_nearest_O_Å": [2.377, 2.383, 2.39, 2.397, 2.405], "mean_distance_from_F_to_its_2_nearest_Hf_Å": [2.246, 2.228, 2.226, 2.23, 2.239]}}, "uniaxial_stress_along_[1 0 0]": {"strain_%": [-1.0, 0.0, 1.0], "stress_GPa": [-2.48, 0.0, 2.59], "volume_change_per_unit_strain": 0.49, "band_gap_eV": [5.737, 5.718, 5.7], "charge_-2": {"change_in_formation_energy_meV": [127, 0, -124], "mean_distance_from_La_to_its_7_nearest_O_Å": [2.388, 2.39, 2.391], "mean_distance_from_F_to_its_2_nearest_Hf_Å": [2.225, 2.226, 2.227]}}}, "run_times": ["HSE06 relaxation and search for lower states of the perfect supercell, in the DFT code (144 atoms): 42 s on one H200.", "HSE06 relaxation and search for lower states, in the DFT code (145 atoms): 50 s on one H100.", "HSE06 relaxations and searches for lower states under strain of the perfect supercell, in the DFT code, 2 runs (144 atoms): 76 to 92 s each on one H200.", "HSE06 relaxations and searches for lower states under strain of the perfect supercell, in the DFT code (144 atoms): 138 s on one H100.", "HSE06 relaxations and searches for lower states under strain, in the DFT code (145 atoms): 324 s on one H100.", "DD-r²SCAN relaxation and search for lower states of the perfect supercell, in the DFT code (144 atoms): 56 s on one H200.", "DD-r²SCAN relaxation and search for lower states, in the DFT code (145 atoms): 60 s on one H100.", "r²SCAN relaxation and search for lower states of the perfect supercell, in the DFT code (144 atoms): 178 s on 16 vCPUs (AMD EPYC).", "r²SCAN relaxation and search for lower states, in the DFT code (145 atoms): 331 s on 16 vCPUs (Intel Xeon Platinum 8488C)."]}